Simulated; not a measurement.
{"formula": "Y4PtIn12", "space_group": "Im-3m", "property": "plasma frequency and Fermi velocity", "method": {"name": "r²SCAN", "program": "The DFT code and BoltzTraP2 26.3.1", "known_error": "In our tests on 28 metals, its plasma frequencies missed the measured ones by 13% in the median and were mostly too high, most of all in the magnets Fe and FeSn, at 1.7 and 2.6 times the measured."}, "notes": ["BoltzTraP2 interpolated the bands from 2600 irreducible k-points. The sums over the Fermi surface are at 300 K, without spin–orbit coupling. The plasma frequency is Drude's, unscreened. All electrons are taken to have one mean free path λ, which isn't calculated. Correlations that make electrons heavier are left out."], "structure": {"cell": {"a": 9.357}, "sites": [["Y", "8c", 0.25, 0.25, 0.25], ["Pt", "2a", 0, 0, 0], ["In", "12d", 0.25, 0, 0.5], ["In", "12e", 0.2856, 0, 0]], "relaxed_in": "r²SCAN", "starting_structure": "a guess, made by putting other elements into another crystal's structure, and relaxing or resizing it with learned potentials"}, "values": {"plasma_frequency_eV": 3.03, "rms_fermi_velocity_1e5_m_per_s": 6.02, "resistivity_times_mean_free_path_1e-16_ohm_m2": 35.0}, "ground_state": {"method": "r²SCAN", "program": "dft", "energy_above_hull_meV_per_atom": 50, "magnetic_order": "none"}, "notes_on_the_results": {"notes": ["On their own k-mesh, these sums have 0.23 states per eV and atom at the Fermi level."]}, "run_times": {"this_property": ["r²SCAN single point with band energies (17 atoms, 5×5×5 k-mesh, bands at 16 k-points): 35 s on 4 vCPUs (Intel Xeon).", "r²SCAN single point with band energies, 13 runs (17 atoms, 5×5×5 k-mesh): from 18 s (bands at 70 k-points) to 2.6 min (bands at 1,300 k-points) on 16 vCPUs (Intel Xeon), summing to 15 min.", "BoltzTraP2, band interpolation and Boltzmann transport, 7 runs (17 atoms): from 3 s (6 bands, 16 irreducible k-points) to 74 s (7 bands, 2,600 irreducible k-points) on 4 vCPUs (AMD EPYC), summing to 1.8 min.", "Together these used 4.1 vCPU-hours."]}}